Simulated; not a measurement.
{"property": "how strain changes a point defect's energies", "host": "4H-SiC", "formula": "SiC", "defect": "B on a site of C paired with Cl on a site of C", "symbol": "B_C–Cl_C", "method": "Plane-wave PAW DFT, in a supercell of 400 sites with one k-point at Γ, Gaussian smearing of 0.01 eV and no symmetry, at 0 K and without vibrations, dispersion or spin–orbit coupling. Each charge starts from its own lowest site, structure and spin, which a search of many sites, rebonded shapes and random moves had found in r²SCAN and HSE06, without strain and with an older build. HSE06 relaxed the atoms to 0.005 eV/Å without strain, and to 0.01 at each strain of the series. DD-r²SCAN and r²SCAN each moved the atoms again, without strain. Each method has its own lattice and elastic constants, and its cutoff's middle is 390 eV in HSE06, 450 eV in DD-r²SCAN and 450 eV in r²SCAN. DD-r²SCAN is a dielectric-dependent global hybrid on r²SCAN, whose 15.1% of exact exchange is the inverse of r²SCAN's optical permittivity. G₀W₀ gives only the slope of the host's gap, on r²SCAN's orbitals and lattice and among 6×6×2 k-points. Each relaxed cell was searched for lower electronic states, with an open shell's net spin held. A strained one starts from the unstrained structure and magnetic order, so another form may come lower under strain. Dipoles come from the stress less the perfect supercell's, averaged over the defect's own symmetry. Charged formation energies have Kumagai and Oba's correction, with r²SCAN's static permittivity and its slope in the strain. Their dipoles take the band edge's own slope, in place of the program's estimated offset.", "known_error": "Against measurements, and as a share of their mean size, HSE06 missed the volumes of 12 dopants in Si, Ge, GaAs and diamond by 20% on average, the pressure shifts of 16 levels in Si, Ge, GaAs and InP by 19%, and the traceless dipoles of 6 defects in Si and diamond by 26%, with every clear sign right. Most of those levels' shifts are largely the band's own. No other host was checked, and so no oxide or nitride.", "definitions": "Strain and stress are positive in tension. The conventional cell's a lies along x and its b in the plane of x and y, and tensors are listed as xx, yy, zz, yz, xz and xy. The elastic dipole is minus the formation energy's slope in the strain, with the atoms' chemical potentials fixed. The relaxation volume is that energy's slope in the pressure, where 1 Å³ is 6.24 meV/GPa. It's the crystal's change of volume at a fixed number of sites. An atom's listed neighbours are only its nearest, and may leave out bonds that are over about a tenth longer. A charged defect's values depend on where its electrons go, and have the Fermi level tied to the valence band's top unless they name the conduction band. Where a strain splits either edge, dipoles and slopes take its mean, while the series takes the highest valence state and the lowest conduction one. Under biaxial strain the crystal is a film on the named plane with a free face, and under uniaxial stress a bar along the named direction with free sides, both by linear elasticity. Slopes are for the printed orientation under each equivalent plane or direction. The series takes at each sign the one that lowers the energy most, as if the defect could turn. Each charge is oriented and turned by itself, so the difference of two charges' printed slopes needn't be a level's. The values hold only for the printed form and its copies under the host's symmetry. Any form on an unlike site or along an unlike bond (basal instead of along c, or the reverse) wasn't strained, though it can lie close in energy and have slopes of the other sign.", "notes": ["By the search it can also take the charge -2 and -1, at which it wasn't strained."], "host_crystal": {"space_group": "P6_3mc", "a_b_c_Å": {"HSE06": [3.073, 3.073, 10.056], "DD-r²SCAN": [3.069, 3.069, 10.048], "r²SCAN": [3.078, 3.078, 10.077]}, "volume_per_atom_Å3": {"HSE06": 10.28, "DD-r²SCAN": 10.25, "r²SCAN": 10.33}, "bulk_modulus_GPa": {"HSE06": 233, "DD-r²SCAN": 235, "r²SCAN": 227}, "elastic_constants_in_HSE06_GPa": {"C11": 528, "C12": 115, "C13": 58, "C33": 577, "C44": 171, "C66": 207}, "band_gap_eV": {"HSE06": 3.15, "DD-r²SCAN": 3.51, "r²SCAN": 2.61}, "gap_under_pressure_meV_per_GPa": {"HSE06": 2.4, "DD-r²SCAN": 3.0, "r²SCAN": 2.2, "G₀W₀": 4.4}, "dipole_to_add_per_unit_charge_for_the_conduction_band_in_HSE06_eV": [-2.6, -2.6, 6.7, 0.0, 0.0, 0.0]}, "states": [{"charge": 2, "net_spin_μB": 0, "structure_in_HSE06": {"point_group_within_0.1_Å": "m", "in_words": "One B has 4 Si at 1.84 to 1.94 Å, and lies on a site of C, which in the perfect crystal has 4 neighbours at a mean 1.88 Å. One Cl has 4 Si at 2.25 to 2.34 Å, and lies on a site of C, which in the perfect crystal has 4 neighbours at a mean 1.88 Å. The host's other largest moves are Si by 0.42 Å, Si by 0.41 Å, Si by 0.40 Å and Si by 0.40 Å.", "nearest_atoms_Å": ["B -0.77 -0.45 1.29", "Cl 0.77 0.45 -1.29", "Si -1.13 -0.65 -0.50", "Si -0.81 1.36 1.92", "Si 0.78 -1.38 1.92", "Si -2.37 -1.37 1.92", "Si 0.75 0.43 -3.55", "Si 0.75 2.58 -0.49", "Si 2.61 -0.64 -0.49"]}, "Bader_charges_and_volumes_in_HSE06": "B -2.86 e and 17.2 Å³; Cl -0.94 e and 18.2 Å³; the perfect host's C -2.87 e and 16.3 Å³; the perfect host's Si +2.87 e and 4.3 Å³", "elastic_dipole_eV": {"HSE06": [25.4, 25.2, 14.6, 0.5, 0.9, 0.2], "DD-r²SCAN": [25.7, 25.5, 14.8, 0.5, 0.9, 0.1], "r²SCAN": [25.6, 25.4, 14.6, 0.5, 0.9, 0.1]}, "relaxation_volume_Å3": {"HSE06": 14.9, "DD-r²SCAN": 15.0, "r²SCAN": 15.4}, "relaxation_volume_with_the_Fermi_level_at_the_conduction_band_Å3": {"HSE06": 15.7, "DD-r²SCAN": 15.9, "r²SCAN": 16.1}, "slopes_of_the_formation_energy": {"meV_per_%_of_biaxial_strain": {"(0 0 1)": {"HSE06": -476, "DD-r²SCAN": -485, "r²SCAN": -484}}, "meV_per_%_of_strain_under_uniaxial_stress": {"[1 0 0], [1 1 0]": {"HSE06": -189, "DD-r²SCAN": -195, "r²SCAN": -194}, "[0 1 0]": {"HSE06": -186, "DD-r²SCAN": -191, "r²SCAN": -192}}}}, {"charge": 1, "net_spin_μB": 1, "structure_in_HSE06": {"point_group_within_0.04_Å": "m", "in_words": "One Cl has 3 Si at 2.24 to 2.31 Å and 1 Si at 2.49 Å, and lies on a site of C, which in the perfect crystal has 4 neighbours at a mean 1.88 Å. One B has 4 Si at 1.85 to 1.94 Å, and lies on a site of C, which in the perfect crystal has 4 neighbours at a mean 1.88 Å. The host's other largest moves are Si by 0.65 Å, Si by 0.38 Å, Si by 0.36 Å and Si by 0.36 Å. The largest moments, in μB, are 0.26 on Si.", "nearest_atoms_Å": ["B 0.78 0.45 1.30", "Cl -0.78 -0.45 -1.30", "Si 1.10 0.64 -0.51", "Si -0.77 1.38 1.92", "Si 0.81 -1.36 1.92", "Si 2.37 1.37 1.92", "Si -2.57 0.62 -0.49", "Si -0.75 -2.54 -0.49", "Si -0.75 -0.43 -3.79"]}, "Bader_charges_and_volumes_in_HSE06": "Cl -0.91 e and 18.4 Å³; B -2.87 e and 17.2 Å³", "elastic_dipole_eV": {"HSE06": [24.3, 24.1, 20.5, -0.6, -1.0, 0.2], "DD-r²SCAN": [24.6, 24.3, 20.9, -0.6, -1.0, 0.2], "r²SCAN": [24.3, 24.1, 20.3, -0.6, -1.0, 0.2]}, "relaxation_volume_Å3": {"HSE06": 15.8, "DD-r²SCAN": 15.8, "r²SCAN": 16.2}, "relaxation_volume_with_the_Fermi_level_at_the_conduction_band_Å3": {"HSE06": 16.2, "DD-r²SCAN": 16.3, "r²SCAN": 16.5}, "slopes_of_the_formation_energy": {"meV_per_%_of_biaxial_strain": {"(0 0 1)": {"HSE06": -443, "DD-r²SCAN": -451, "r²SCAN": -448}}, "meV_per_%_of_strain_under_uniaxial_stress": {"[1 0 0], [1 1 0]": {"HSE06": -177, "DD-r²SCAN": -181, "r²SCAN": -180}, "[0 1 0]": {"HSE06": -172, "DD-r²SCAN": -177, "r²SCAN": -176}}}}, {"charge": 0, "net_spin_μB": 0, "structure_in_HSE06": {"point_group_within_0.1_Å": "1", "in_words": "One B has 4 Si at 1.85 to 1.94 Å, and lies on a site of C, which in the perfect crystal has 4 neighbours at a mean 1.88 Å. One Cl has 3 Si at 2.21 to 2.30 Å and 1 Si at 2.58 Å, and lies on a site of C, which in the perfect crystal has 4 neighbours at a mean 1.88 Å. The host's other largest moves are Si by 0.74 Å, Si by 0.36 Å, Si by 0.36 Å and Si by 0.36 Å.", "nearest_atoms_Å": ["B -0.79 -0.46 -1.29", "Cl 0.79 0.46 1.29", "Si 0.79 0.46 -1.01", "Si -0.77 -2.27 -0.66", "Si -2.34 0.46 -0.66", "Si -0.77 -0.45 -3.22", "Si 2.60 -0.62 1.98", "Si -1.06 -0.62 1.96", "Si 0.77 2.90 2.12"]}, "Bader_charges_and_volumes_in_HSE06": "B -2.88 e and 17.1 Å³; Cl -0.91 e and 18.4 Å³", "elastic_dipole_eV": {"HSE06": [23.1, 27.8, 21.0, 0.2, -0.7, 0.0], "DD-r²SCAN": [23.3, 28.2, 21.5, 0.3, -0.7, 0.0], "r²SCAN": [23.0, 27.6, 20.6, 0.1, -0.7, 0.0]}, "relaxation_volume_Å3": {"HSE06": 16.5, "DD-r²SCAN": 16.6, "r²SCAN": 16.8}, "slopes_of_the_formation_energy": {"meV_per_%_of_biaxial_strain": {"(0 0 1)": {"HSE06": -467, "DD-r²SCAN": -475, "r²SCAN": -470}}, "meV_per_%_of_strain_under_uniaxial_stress": {"[1 0 0]": {"HSE06": -156, "DD-r²SCAN": -160, "r²SCAN": -161}, "[1 1 0], [0 1 0]": {"HSE06": -199, "DD-r²SCAN": -204, "r²SCAN": -202}}}}], "levels": [{"transition": "(+2/+1)", "above_the_valence_band_eV": {"HSE06": 2.12, "DD-r²SCAN": 2.19, "r²SCAN": 1.63}, "growth_of_its_distance_from_the_valence_band_meV_per_GPa": {"HSE06": 6, "DD-r²SCAN": 6, "r²SCAN": 5}, "growth_of_its_distance_from_the_conduction_band_meV_per_GPa": {"HSE06": -3, "DD-r²SCAN": -2, "r²SCAN": -2}}, {"transition": "(+1/0)", "notes": ["These charges' lowest forms are different centres, on unlike sites, along unlike axes or with their parts exchanged. So this level and its shifts hold only if the defect can move from one to the other."], "above_the_valence_band_eV": {"HSE06": 2.39, "DD-r²SCAN": 2.59, "r²SCAN": 1.95}, "growth_of_its_distance_from_the_valence_band_meV_per_GPa": {"HSE06": 4, "DD-r²SCAN": 5, "r²SCAN": 4}, "growth_of_its_distance_from_the_conduction_band_meV_per_GPa": {"HSE06": -2, "DD-r²SCAN": -2, "r²SCAN": -1}}], "agreement_of_the_methods": "Each of the defect's volumes and slopes has 3 methods. Of the 16 that aren't close to zero, they agree on every sign, and their range is a median 3% of the largest size. They agree on the order of the charges' volumes.", "series_in_HSE06": {"hydrostatic_pressure": {"volume_change_%": [-1.5, 0.0, 1.5], "pressure_GPa": [3.6, 0.0, -3.38], "band_gap_eV": [3.154, 3.146, 3.137], "charge_+2": {"change_in_formation_energy_meV": [327, 0, -324], "the_same_at_the_conduction_band_meV": [344, 0, -342], "mean_distance_from_B_to_its_4_nearest_Si_Å": [1.895, 1.904, 1.914], "mean_distance_from_Cl_to_its_4_nearest_Si_Å": [2.274, 2.287, 2.3]}, "charge_+1": {"change_in_formation_energy_meV": [347, 0, -343], "the_same_at_the_conduction_band_meV": [355, 0, -352], "mean_distance_from_Cl_to_its_4_nearest_Si_Å": [2.305, 2.319, 2.333], "mean_distance_from_B_to_its_4_nearest_Si_Å": [1.894, 1.903, 1.913]}, "charge_0": {"change_in_formation_energy_meV": [361, 0, -357], "mean_distance_from_B_to_its_4_nearest_Si_Å": [1.892, 1.901, 1.911], "mean_distance_from_Cl_to_its_3_nearest_Si_Å": [2.242, 2.254, 2.266]}, "(+2/+1)_above_the_valence_band_eV": [2.135, 2.116, 2.097], "(+1/0)_between_different_centres_above_the_valence_band_eV": [2.404, 2.39, 2.375]}, "biaxial_strain_on_(0 0 1)": {"strain_%": [-2.0, -1.0, 0.0, 1.0, 2.0], "stress_GPa": [-13.71, -6.58, 0.0, 6.06, 11.62], "volume_change_per_unit_strain": 1.8, "band_gap_eV": [2.986, 3.073, 3.146, 3.145, 3.042], "rise_of_the_valence_top_beyond_its_mean_slope_meV": [14, 3, 0, 62, 158], "charge_+2": {"change_in_formation_energy_meV": [981, 483, 0, -352, -638], "the_same_at_the_conduction_band_meV": [661, 338, 0, -354, -845], "mean_distance_from_B_to_its_4_nearest_Si_Å": [1.878, 1.891, 1.904, 1.918, 1.932], "mean_distance_from_Cl_to_its_4_nearest_Si_Å": [2.255, 2.271, 2.287, 2.304, 2.321]}, "charge_+1": {"change_in_formation_energy_meV": [892, 445, 0, -384, -737], "the_same_at_the_conduction_band_meV": [732, 372, 0, -384, -841], "mean_distance_from_Cl_to_its_4_nearest_Si_Å": [2.289, 2.304, 2.319, 2.335, 2.352], "mean_distance_from_B_to_its_4_nearest_Si_Å": [1.877, 1.89, 1.903, 1.917, 1.93]}, "charge_0": {"change_in_formation_energy_meV": [906, 460, 0, -473, -958], "mean_distance_from_B_to_its_4_nearest_Si_Å": [1.877, 1.889, 1.901, 1.914, 1.926], "mean_distance_from_Cl_to_its_3_nearest_Si_Å": [2.228, 2.241, 2.254, 2.267, 2.281]}, "(+2/+1)_above_the_valence_band_eV": [2.028, 2.078, 2.116, 2.085, 2.016], "(+1/0)_between_different_centres_above_the_valence_band_eV": [2.403, 2.405, 2.39, 2.3, 2.169]}, "uniaxial_stress_along_[1 0 0]_unless_another_is_named": {"strain_%": [-1.0, 0.0, 1.0], "stress_GPa": [-5.12, 0.0, 4.87], "volume_change_per_unit_strain": 0.71, "band_gap_eV": [3.04, 3.146, 3.068], "rise_of_the_valence_top_beyond_its_mean_slope_meV": [55, 0, 50], "charge_+2": {"direction": ["[0 1 0]", null, "[1 0 0]"], "change_in_formation_energy_meV": [293, 0, -94], "the_same_at_the_conduction_band_meV": [81, 0, -250], "mean_distance_from_B_to_its_4_nearest_Si_Å": [1.899, 1.904, 1.91], "mean_distance_from_Cl_to_its_4_nearest_Si_Å": [2.281, 2.287, 2.294]}, "charge_+1": {"direction": ["[0 1 0]", null, "[1 0 0]"], "change_in_formation_energy_meV": [224, 0, -132], "the_same_at_the_conduction_band_meV": [118, 0, -210], "mean_distance_from_Cl_to_its_4_nearest_Si_Å": [2.313, 2.319, 2.326], "mean_distance_from_B_to_its_4_nearest_Si_Å": [1.898, 1.903, 1.909]}, "charge_0": {"direction": ["[1 0 0]", null, "[0 1 0]"], "change_in_formation_energy_meV": [151, 0, -207], "mean_distance_from_B_to_its_4_nearest_Si_Å": [1.897, 1.901, 1.907], "mean_distance_from_Cl_to_its_3_nearest_Si_Å": [2.247, 2.254, 2.258]}, "(+2/+1)_above_the_valence_band_eV": [2.047, 2.116, 2.078], "(+1/0)_between_different_centres_above_the_valence_band_eV": [2.317, 2.39, 2.314]}}, "run_times": ["HSE06 relaxation and search for lower states of the perfect supercell, in the DFT code (400 atoms): 36 s on one H200.", "HSE06 relaxation and search for lower states, in the DFT code, 3 runs (400 atoms): 34 to 38 s each on one H100.", "HSE06 relaxations and searches for lower states under strain of the perfect supercell, in the DFT code, 4 runs (400 atoms): 63 to 113 s each on one H200.", "HSE06 relaxations and searches for lower states under strain, in the DFT code, 3 runs (400 atoms): 199 to 311 s each on one H100.", "DD-r²SCAN relaxation and search for lower states of the perfect supercell, in the DFT code (400 atoms): 45 s on one H100.", "DD-r²SCAN relaxation and search for lower states, in the DFT code, 3 runs (400 atoms): 46 to 64 s each on one H100.", "r²SCAN relaxation and search for lower states of the perfect supercell, in the DFT code (400 atoms): 122 s on 16 vCPUs (AMD EPYC).", "r²SCAN relaxation and search for lower states, in the DFT code, 3 runs (400 atoms): 167 to 1,046 s each on 16 vCPUs (AMD EPYC, Intel Xeon)."]}